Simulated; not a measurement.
{"formula": "RbLuP2S6", "space_group": "P-1", "property": "Bader charges", "method": {"name": "r²SCAN, with Bader's analysis of the density", "program": "our DFT code", "known_error": "In our tests on over 100 crystals, our DFT code's and VASP's mean charges of an element differed by 0.01 e in the median, and by about 0.3 e at most, in perchlorates, where our DFT code's match a calculation with all the electrons."}, "notes": ["A Bader charge is not an oxidation state: in a salt it's usually smaller, and in an alloy it also counts how the atoms share the space.", "Our own script averages the atoms' charges, and gives any maximum of the density on a bond between two like atoms of a non-metal or metalloid to those atoms.", "The remaining notes are on the crystal's structure and ground state.", "The gap in r²SCAN is typically 20 to 30% too narrow, by our tests."], "values": {"mean_charges_e": {"Rb": 0.84, "Lu": 2.02, "P": 1.35, "S": -0.93}, "mean_basin_volumes_Å3": {"Rb": 26.6, "Lu": 14.7, "P": 11.0, "S": 30.6}}, "structure": {"cell": {"a": 7.093, "b": 7.267, "c": 9.647, "alpha": 94.51, "beta": 94.11, "gamma": 89.56}, "sites": [["Rb", "2i", 0.0038, 0.0854, 0.2482], ["Lu", "2i", 0.4489, 0.6125, 0.2746], ["P", "2i", 0.1586, 0.5152, 0.9847], ["P", "2i", 0.4511, 0.8888, 0.562], ["S", "2i", 0.1803, 0.4722, 0.7755], ["S", "2i", 0.2115, 0.7839, 0.4579], ["S", "2i", 0.2365, 0.769, 0.0678], ["S", "2i", 0.3074, 0.3313, 0.0955], ["S", "2i", 0.3501, 0.3156, 0.4589], ["S", "2i", 0.4378, 0.0153, 0.753]], "relaxed_in": "r²SCAN", "starting_structure": "a guess, made by putting other elements into another crystal's structure, and relaxing or resizing it with learned potentials"}, "ground_state": {"method": "r²SCAN", "program": "our DFT code", "energy_above_hull_meV_per_atom": 0, "magnetic_order": "none"}, "run_times": {"this_property": ["Our DFT code, r²SCAN single point with Bader charges (20 atoms, 80 k-points): 16 s on 16 vCPUs (AMD EPYC)."]}}